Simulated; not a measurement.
{"material": "R-3 Pd₂₀Te₇(10-11) on P6₃mc AlN(10-10)", "family": "metals on semiconductors and insulators", "design": {"substrate": "AlN", "film": "Pd20Te7", "fit": 1}, "method": "One abrupt interface between two stoichiometric slabs in vacuum, at 0 K, with the film strained to the substrate. Indices are on the axes of each space group's standard setting. Each crystal was relaxed beforehand in r²SCAN+rVV10 in VASP. The learned potential PET-MAD ranked its faces and endings, and with D3 chose the arrangement, and but for magnetic metals and some other magnets set the film's thinning and inner displacements and each slab's far face, which DFT holds as they are. r²SCAN+rVV10 in our DFT code (PAW, 480 eV, dipole correction) relaxed up to 6 Å on each side of the interface, and the same atoms of each slab alone, for up to three pairs of endings. The values are those of the pair with the highest work of separation less the cost of its two cuts, which is the potential's less what the bare slabs gain in DFT. Band edges are those of the unstrained bulk crystals in HSE06, plus any spin–orbit shift from r²SCAN in VASP, lined up by the atoms' potentials in each slab's middle, and followed to the interface along any field there.", "check_against_measurements": {"summary": "The barriers were compared with published measurements on 249 pairs, whatever face was measured and with a pair's two barriers related by its measured gap, and were 0.45 eV off for electrons and 0.53 for holes (root mean square), with the largest misses on wide gaps. Their differences between two substrates under one metal beat predicting none, though for electrons only narrowly without the gaps of over 5 eV, but those between two metals on one substrate didn't: they were 0.44 eV off against 0.38, though 70% of those measured at 0.2 eV or more had the right sign. The works were compared with those of 62 pairs, mostly from liquid drops on ceramics or glass and then raised by 28% (the median by which the solid metals' calculated surface energies exceed their liquids' measured surface tensions), and were 0.76 J/m² too high on average, most of all on nitrides, SiC and diamond, and their differences were worse than predicting none (1.04 against 0.54 J/m²). The dipole is unchecked. Where two metals' barriers were calculated to differ by 0.65 eV or more, the measured difference was typically a third of that, so a ranking of metals is the calculation's, and may not hold in real contacts. The 25 electron barriers that were calculated at 0.6 eV or less, with 1.5 eV or more for holes, were 0.5 eV too low on average. About a fifth of the library was added after this comparison: most of its magnets, ordered alloys and semimetals, every crystal of over 24 atoms, and those with Pr, Nd or a noble gas. Eleven electron barriers with those metals, seven of them Cr's, were then 0.77 eV off, or 0.43 without Cr on BN, which was 2.2 eV too low. Three more were stopped unfinished.", "properties": {"electron barrier": {"bar": "missed, with an error in a change of substrate of 0.63 eV, against a bar of 0.40 and 1.31 for predicting no change", "least_change_taken_as_resolved": "0.65 eV"}, "hole barrier": {"bar": "missed, with an error in a change of substrate of 0.80 eV, against a bar of 0.40 and 1.71 for predicting no change", "least_change_taken_as_resolved": "0.8 eV"}}, "failed": {"a barrier's change between two metals on one substrate": "an error of 0.44 eV, against a bar of 0.40 and 0.38 for predicting no change", "work of separation": "an error in a change of 1.04 J/m², against a bar of 0.45 and 0.54 for predicting no change"}}, "known_limit": "Against measurements of liquid metals on crystals with a gap, this method's works of separation did worse than predicting no change. They are those of ideal, clean faces, and can be many times the measured ones, above all on diamond, SiC and nitrides.", "warnings": ["Only those faces of Pd₂₀Te₇ that have small cells were tried, so it may have one of lower energy.", "Nothing tests how far the two crystals would react in time, or whether this interface could be grown. Other faces, endings or oxygen contents can give very different values."], "caution": "Some of these results are doubtful; see the notes after them.", "substrate": {"formula": "AlN", "space_group": "P6_3mc", "lattice_lengths_A": [3.102, 3.102, 4.972], "face": "(10-10)", "cells_in_the_ending": 1, "outer_planes_before_relaxing": "AlN, AlN at 0.9 Å, AlN at 2.7 Å", "on_the_relaxed_bare_face": "each element's outermost atom lies at a depth of 0.0 Å for N and 0.2 Å for Al", "hse06_gap_eV": 5.64, "r2scan_rvv10_gap_without_spin_orbit_coupling_eV": 4.88, "spin_orbit_coupling_included": false, "bare_ionisation_energy_eV": 6.85, "bare_electron_affinity_eV": 1.21}, "film": {"formula": "Pd20Te7", "space_group": "R-3", "lattice_lengths_A": [11.879, 11.879, 11.262], "face": "(10-11)", "cells_in_the_ending": 1, "outer_planes_before_relaxing": "Pd₂, Pd₂Te at 0.6 Å, Pd at 0.8 Å, Pd at 1.2 Å", "on_the_relaxed_bare_face": "each element's outermost atom lies at a depth of 0.0 Å for Te and 0.4 Å for Pd", "note": "The lattice lengths are the unstrained crystal's, and the bare levels the strained film's.", "bare_work_function_eV": 4.98}, "fit": "1 cell of Pd₂₀Te₇(10-11) on 4 of AlN(10-10), with [01-1-1] along [2-42-3], in 61.7 Å² and 166 atoms; the film is strained by +4.4% and −2.2% in the plane and −1.1% along its normal", "values": {"electron_barrier_eV": 3.29, "hole_barrier_eV": 2.36, "work_of_separation_J_per_m2": 1.92, "shortest_distance_across_A": 2.11, "interface_dipole_eV": 0.48}, "standard_errors": {}, "definitions": {"electron_barrier_eV": "The substrate's conduction edge less the Fermi level.", "hole_barrier_eV": "The Fermi level less the substrate's valence edge.", "work_of_separation_J_per_m2": "The energy to part the interface into two relaxed slabs, with the film still strained.", "shortest_distance_across_A": "The shortest distance between an atom of the substrate and one of the film.", "interface_dipole_eV": "How far joining raises the film's levels against the substrate's, from where a common vacuum level puts them."}, "search": ["the learned potential PET-MAD, with D3's dispersion, relaxed 48 placings of 3 pairs of endings, and has a work of separation of 2.00 J/m² for this one", "AlN ends, before relaxing and in one cell of its face, in AlN, AlN at 0.9 Å, AlN at 2.7 Å", "Pd₂₀Te₇ ends, before relaxing and in one cell of its face, in Pd₂, Pd₂Te at 0.6 Å, Pd at 0.8 Å, Pd at 1.2 Å"], "other_endings": ["in the same DFT with Pd₂₀Te₇ ending in Pd₄Te, PdTe at 1.1 Å, Pd₂ at 1.8 Å, Pd₂Te at 2.4 Å, which ranks 0.26 J/m² behind: electron barrier 3.34 eV, hole barrier 2.30 eV, dipole +0.34 eV and work of separation 1.68 J/m², with a bare work function of 4.90 eV for Pd₂₀Te₇ and Pd–N nearest across (its joined cell's furthest atom, of Pd, moved 0.50 Å; less sure, for a rearranged bare slab)", "in the same DFT with Pd₂₀Te₇ ending in PdTe, Pd₄Te at 1.1 Å, PdTe at 2.1 Å, Pd₂ at 2.8 Å, which ranks 0.44 J/m² behind: electron barrier 3.10 eV, hole barrier 2.54 eV, dipole +0.50 eV and work of separation 1.47 J/m², with a bare work function of 4.81 eV for Pd₂₀Te₇ and Te–N nearest across (its joined cell's furthest atom, of Te, moved 1.18 Å; less sure, for a slab that may have changed form)"], "bonding": "shortest distance across 2.11 Å (Pd–N, the film's atom first); contacts within 1.17 times their covalent radii and 0.7 Å of both atoms' shortest: Pd–N 4.9 per nm² at 2.11–2.32 Å, Te–N 1.6 per nm² at 2.14 Å, Pd–Al 11.3 per nm² at 2.51–2.98 Å", "structure": {"cell_A": [[6.203, 4.972, 0.0], [-6.203, 4.972, 0.0], [0.0, 0.0, 46.08]], "symbols": "Al N Al N Al N Al N Al N Al N Al N Al N Al N Al N Al N Al N Al N Al N Al N Al N Al N Al N Al N Al N Al N Al N Al N Al N Al N Al N Al N Al N Al N Al N Al N Al N Al N Al N Al N Al N Al N Al N Al N Al N Al N Al N Al N Al N Al N Al N Al N Al N Al N Al N Al N Al N Al N Al N Al N Al N Pd Te Pd Pd Te Pd Pd Te Pd Pd Pd Te Pd Pd Pd Pd Te Pd Pd Te Pd Pd Pd Pd Te Pd Pd Pd Te Pd Pd Te Pd Pd Te Pd Pd Pd Te Pd Pd Pd Pd Te Pd Pd Te Pd Pd Pd Pd Te Pd Pd", "substrate_atoms": 112, "positions_from_the_learned_potential_A": [[-0.0, 9.81, 7.02], [-0.0, 8.06, 6.82], [-1.55, 7.48, 7.59], [-1.55, 5.58, 7.65], [4.65, 4.95, 9.5], [-1.55, 8.04, 9.46], [3.1, 2.49, 10.34], [-3.1, 5.56, 10.35], [-0.0, 9.94, 12.14], [-0.0, 8.04, 12.14], [-1.55, 7.45, 13.04], [-1.55, 5.55, 13.04], [4.65, 4.96, 14.83], [-1.55, 8.04, 14.83], [-3.1, 7.45, 15.72], [-3.1, 5.55, 15.72], [-0.0, 9.94, 17.51], [-0.0, 8.04, 17.51], [-1.55, 7.45, 18.41], [-1.55, 5.55, 18.41], [4.65, 4.97, 20.2], [-1.55, 8.04, 20.2], [-3.11, 7.44, 21.07], [-3.09, 5.55, 21.08], [-6.19, 4.97, 22.9], [0.02, 8.07, 22.85], [-1.56, 7.55, 23.7], [-1.54, 5.65, 23.67], [3.1, 4.84, 7.02], [3.1, 3.09, 6.82], [1.55, 2.5, 7.59], [-4.65, 5.58, 7.65], [1.55, 4.95, 9.5], [1.55, 3.06, 9.46], [-0.0, 2.49, 10.34], [-0.0, 0.59, 10.35], [3.1, 4.96, 12.14], [3.1, 3.07, 12.14], [1.55, 2.48, 13.04], [-4.65, 5.55, 13.04], [1.55, 4.96, 14.83], [1.55, 3.07, 14.83], [0.0, 2.48, 15.72], [0.0, 0.58, 15.72], [3.1, 4.96, 17.51], [3.1, 3.07, 17.51], [1.55, 2.48, 18.41], [-4.65, 5.55, 18.41], [1.55, 4.96, 20.19], [1.55, 3.07, 20.2], [-0.0, 2.47, 21.09], [0.01, 0.59, 21.1], [3.08, 4.98, 22.88], [3.06, 3.09, 22.87], [1.54, 2.45, 23.75], [-4.62, 5.55, 23.74], [-3.1, 4.84, 7.02], [-3.1, 3.09, 6.82], [1.55, 7.48, 7.59], [1.55, 5.58, 7.65], [-4.65, 4.95, 9.5], [1.55, 8.04, 9.46], [-0.0, 7.46, 10.34], [-0.0, 5.56, 10.35], [-3.1, 4.96, 12.14], [-3.1, 3.07, 12.14], [1.55, 7.45, 13.04], [1.55, 5.55, 13.04], [-4.65, 4.96, 14.83], [1.55, 8.04, 14.83], [0.0, 7.45, 15.72], [0.0, 5.55, 15.72], [-3.1, 4.96, 17.51], [-3.1, 3.07, 17.51], [1.55, 7.45, 18.41], [1.55, 5.55, 18.41], [-4.65, 4.97, 20.2], [1.56, 8.04, 20.2], [0.01, 7.44, 21.07], [-0.0, 5.55, 21.08], [-3.1, 4.96, 22.87], [-3.06, 3.08, 22.91], [1.56, 7.47, 23.77], [1.53, 5.62, 23.68], [-0.0, 4.84, 7.02], [-0.0, 3.09, 6.82], [-1.55, 2.5, 7.59], [4.65, 5.58, 7.65], [-1.55, 4.95, 9.5], [-1.55, 3.06, 9.46], [-3.1, 2.49, 10.34], [3.1, 5.56, 10.35], [-0.0, 4.96, 12.14], [-0.0, 3.07, 12.14], [-1.55, 2.48, 13.04], [4.65, 5.55, 13.04], [-1.55, 4.96, 14.83], [-1.55, 3.07, 14.83], [3.1, 7.45, 15.72], [3.1, 5.55, 15.72], [-0.0, 4.96, 17.51], [-0.0, 3.07, 17.51], [-1.55, 2.48, 18.41], [4.65, 5.55, 18.41], [-1.55, 4.96, 20.18], [-1.55, 3.07, 20.2], [3.11, 7.44, 21.09], [3.1, 5.56, 21.08], [0.02, 4.97, 22.87], [-0.02, 3.07, 22.91], [-1.55, 2.39, 23.81], [4.64, 5.52, 23.71], [-0.06, 7.73, 38.75], [3.66, 3.45, 39.26], [5.29, 5.39, 38.29], [1.36, 2.3, 38.24], [-4.4, 4.62, 38.57], [2.5, 6.9, 38.25], [-1.39, 3.33, 38.3], [0.39, 5.21, 38.16], [-2.21, 6.06, 37.89], [-1.07, 8.18, 36.3], [2.76, 4.44, 36.92], [-1.9, 1.73, 36.26], [0.07, 3.56, 35.93], [0.69, 0.75, 35.98], [-3.44, 3.88, 36.12], [1.07, 6.35, 35.79], [2.65, 2.4, 35.18], [-1.5, 5.72, 35.09], [4.39, 5.02, 34.32], [0.65, 8.5, 34.37], [1.59, 4.42, 33.83], [0.3, 1.87, 33.45], [-3.64, 5.08, 33.39], [3.0, 7.31, 33.4], [-1.07, 4.13, 33.12], [0.14, 6.56, 32.66], [-2.59, 7.6, 32.71], [-0.35, 9.38, 32.04], [3.23, 5.21, 31.89], [-1.28, 2.19, 31.09], [0.91, 4.03, 31.07], [1.56, 1.33, 30.99], [-3.98, 3.61, 30.92], [-1.79, 5.46, 30.9], [-0.06, 7.35, 30.11], [3.44, 3.22, 30.05], [5.78, 4.9, 29.28], [3.11, 6.04, 29.33], [-2.04, 3.47, 28.79], [0.31, 5.24, 28.54], [0.52, 2.5, 28.7], [-3.73, 5.47, 28.61], [1.42, 7.88, 28.02], [2.55, 4.08, 27.71], [-1.59, 7.12, 27.86], [-2.67, 2.17, 26.41], [0.01, 0.49, 26.79], [1.34, 5.47, 25.81], [-0.12, 3.04, 25.94], [2.44, 2.08, 26.11], [-4.09, 4.39, 25.63], [-1.48, 5.34, 25.78], [-0.1, 7.79, 25.75], [3.98, 4.55, 25.58]], "relaxed_positions_A": [[-0.0, 9.81, 7.02], [-0.0, 8.06, 6.82], [-1.55, 7.48, 7.59], [-1.55, 5.58, 7.65], [4.65, 4.95, 9.5], [-1.55, 8.04, 9.46], [3.1, 2.49, 10.34], [-3.1, 5.56, 10.35], [0.0, 9.94, 12.14], [0.0, 8.04, 12.14], [-1.55, 7.45, 13.04], [-1.55, 5.55, 13.04], [4.65, 4.96, 14.83], [-1.55, 8.04, 14.83], [-3.1, 7.45, 15.72], [-3.1, 5.55, 15.72], [0.0, 9.94, 17.51], [0.0, 8.04, 17.51], [-1.55, 7.45, 18.41], [-1.55, 5.55, 18.41], [4.66, 4.97, 20.21], [-1.54, 8.04, 20.2], [-3.1, 7.44, 21.09], [-3.08, 5.55, 21.09], [-6.17, 4.98, 22.92], [0.05, 8.08, 22.84], [-1.51, 7.58, 23.74], [-1.53, 5.68, 23.71], [3.1, 4.84, 7.02], [3.1, 3.09, 6.82], [1.55, 2.5, 7.59], [-4.65, 5.58, 7.65], [1.55, 4.95, 9.5], [1.55, 3.06, 9.46], [-0.0, 2.49, 10.34], [-0.0, 0.59, 10.35], [3.1, 4.96, 12.14], [3.1, 3.07, 12.14], [1.55, 2.48, 13.04], [-4.65, 5.55, 13.04], [1.55, 4.96, 14.83], [1.55, 3.07, 14.83], [0.0, 2.48, 15.72], [0.0, 0.58, 15.72], [3.1, 4.96, 17.51], [3.1, 3.07, 17.51], [1.55, 2.48, 18.41], [-4.65, 5.55, 18.41], [1.56, 4.96, 20.2], [1.56, 3.07, 20.2], [0.01, 2.47, 21.1], [0.01, 0.59, 21.1], [3.1, 4.97, 22.88], [3.09, 3.08, 22.88], [1.56, 2.47, 23.79], [-4.61, 5.57, 23.74], [-3.1, 4.84, 7.02], [-3.1, 3.09, 6.82], [1.55, 7.48, 7.59], [1.55, 5.58, 7.65], [-4.65, 4.95, 9.5], [1.55, 8.04, 9.46], [-0.0, 7.46, 10.34], [-0.0, 5.56, 10.35], [-3.1, 4.96, 12.14], [-3.1, 3.07, 12.14], [1.55, 7.45, 13.04], [1.55, 5.55, 13.04], [-4.65, 4.96, 14.83], [1.55, 8.04, 14.83], [0.0, 7.45, 15.72], [0.0, 5.55, 15.72], [-3.1, 4.96, 17.51], [-3.1, 3.07, 17.51], [1.55, 7.45, 18.41], [1.55, 5.55, 18.41], [-4.65, 4.97, 20.21], [1.57, 8.04, 20.2], [0.02, 7.44, 21.07], [-0.0, 5.55, 21.08], [-3.09, 4.97, 22.9], [-3.04, 3.08, 22.92], [1.58, 7.46, 23.78], [1.55, 5.61, 23.64], [-0.0, 4.84, 7.02], [-0.0, 3.09, 6.82], [-1.55, 2.5, 7.59], [4.65, 5.58, 7.65], [-1.55, 4.95, 9.5], [-1.55, 3.06, 9.46], [-3.1, 2.49, 10.34], [3.1, 5.56, 10.35], [0.0, 4.96, 12.14], [0.0, 3.07, 12.14], [-1.55, 2.48, 13.04], [4.65, 5.55, 13.04], [-1.55, 4.96, 14.83], [-1.55, 3.07, 14.83], [3.1, 7.45, 15.72], [3.1, 5.55, 15.72], [0.0, 4.96, 17.51], [0.0, 3.07, 17.51], [-1.55, 2.48, 18.41], [4.65, 5.55, 18.41], [-1.55, 4.96, 20.19], [-1.54, 3.06, 20.2], [3.12, 7.45, 21.11], [3.11, 5.56, 21.08], [0.02, 4.97, 22.88], [-0.0, 3.07, 22.91], [-1.53, 2.38, 23.83], [4.65, 5.51, 23.73], [-0.19, 7.68, 38.83], [3.54, 3.4, 39.34], [5.17, 5.34, 38.37], [1.23, 2.25, 38.32], [-4.53, 4.57, 38.65], [2.38, 6.85, 38.33], [-1.51, 3.29, 38.38], [0.26, 5.16, 38.23], [-2.33, 6.02, 37.97], [-1.19, 8.13, 36.38], [2.64, 4.39, 37.0], [-2.02, 1.69, 36.34], [-0.06, 3.51, 36.01], [0.57, 0.7, 36.06], [-3.56, 3.84, 36.2], [0.94, 6.3, 35.87], [2.53, 2.35, 35.26], [-1.62, 5.68, 35.17], [4.27, 4.97, 34.4], [0.53, 8.45, 34.45], [1.47, 4.37, 33.91], [0.17, 1.82, 33.52], [-3.77, 5.04, 33.47], [2.87, 7.26, 33.48], [-1.2, 4.08, 33.2], [0.02, 6.51, 32.74], [-2.71, 7.56, 32.78], [-0.47, 9.34, 32.11], [3.1, 5.16, 31.97], [-1.4, 2.14, 31.17], [0.79, 3.98, 31.15], [1.44, 1.29, 31.07], [-4.1, 3.56, 31.0], [-1.91, 5.41, 30.98], [-0.25, 7.34, 30.18], [3.36, 3.21, 30.09], [5.58, 5.03, 29.39], [2.81, 6.15, 29.47], [-2.07, 3.44, 28.87], [0.2, 5.32, 28.49], [0.56, 2.55, 28.73], [-3.63, 5.58, 28.68], [1.23, 8.21, 28.22], [2.57, 4.23, 27.77], [-1.68, 7.27, 27.77], [-3.05, 2.05, 26.65], [0.09, 0.44, 26.9], [1.33, 5.08, 25.68], [-0.52, 2.93, 26.09], [2.22, 2.19, 26.2], [-4.03, 4.41, 25.67], [-1.48, 5.36, 25.83], [0.11, 7.56, 25.83], [4.14, 4.49, 25.62]], "largest_force_eV_per_A": 0.038}, "notes_on_the_results": {"warnings": ["The joined cell has rearranged, moving an atom of Pd in Pd₂₀Te₇ by 1.3 Å, and another search could end elsewhere."]}, "run_times": ["structure search with the learned potential PET-MAD and D3 (166 atoms): 389 s on 16 vCPUs (Intel Xeon).", "r²SCAN+rVV10 potentials and edges of a bulk crystal in our DFT code (4 atoms): 4 s on 16 vCPUs (AMD EPYC).", "HSE06 band edges of a bulk crystal in our DFT code (4 atoms): 8 s on 16 vCPUs (Intel Xeon).", "r²SCAN+rVV10 relaxation of a slab in our DFT code, 7 runs (54 to 166 atoms): 65 to 508 s each on 16 vCPUs (AMD EPYC).", "r²SCAN+rVV10 single point of a slab in our DFT code, 7 runs (54 to 166 atoms): 65 to 398 s each on 16 vCPUs (AMD EPYC)."]}